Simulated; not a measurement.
{"formula": "Sc6CuIn3", "space_group": "P2_1/m", "property": "altermagnetism and spin splitting", "method": {"name": "r²SCAN", "program": "dft", "known_error": "Its classing of a given order agreed with a second analysis for all 137 antiferromagnets in our tests, so it is as sure as the calculated order and structure."}, "notes": ["The remaining notes are on the crystal's structure and ground state.", "r²SCAN can give a metal moments that are too large, or that the real one lacks, and can choose the wrong order."], "structure": {"cell": {"a": 8.556, "b": 4.942, "c": 10.801, "beta": 107.67}, "sites": [["Sc", "2e", 0.0416, 0.25, 0.4178], ["Sc", "2e", 0.2808, 0.25, 0.0079], ["Sc", "2e", 0.3627, 0.25, 0.3296], ["Sc", "2e", 0.4078, 0.25, 0.63], ["Sc", "2e", 0.6452, 0.25, 0.1837], ["Sc", "2e", 0.8175, 0.25, 0.8287], ["Cu", "2e", 0.5359, 0.25, 0.8845], ["In", "2e", 0.121, 0.25, 0.7218], ["In", "2e", 0.7219, 0.25, 0.5263], ["In", "2e", 0.9754, 0.25, 0.1181]], "relaxed_in": "r²SCAN", "starting_structure": "a guess, made by putting other elements into a known structure and scaling its cell"}, "values": {"is_altermagnet": false, "largest_spin_moment_within_a_sphere_μB": 0.44}, "ground_state": {"method": "r²SCAN", "program": "dft", "energy_above_hull_meV_per_atom": 81, "magnetic_order": "antiferromagnetic"}, "notes_on_the_results": {"notes": ["In the calculated order, spins are parallel out to 7.90 Å, and opposed in all of the Sc1–Sc3 pairs at 8.14 Å and in all of the Sc3–Sc3 pairs at 8.28 Å. That leaves out the Sc atoms with smaller moments. An element's sites are numbered as they come in the structure. The real crystal's pattern can be another.", "It isn't an altermagnet, since a translation takes one spin's atoms to the other's, which makes the two spins' bands the same at every k-point. None of the orders that were searched is one."]}}